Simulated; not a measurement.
{"property": "wetting of a surface by a metal: the energies of its first pseudomorphic layers", "metal": "V", "substrate": "Cu(111)", "series": ["Whole layers on Cu(111), by the metal", "Whole layers of V, by the substrate"], "slab": "The slab was cut from the bulk crystal, and its lowest 2 atoms are held. Its cell has 8 atoms.", "method": "Plane-wave PAW DFT, with a dipole correction, a 19×19 k-mesh and 0.15 eV of Gaussian smearing, from which the energies are extrapolated to none. r²SCAN+rVV10 (cutoff 450 eV) chose the structures. PBEsol (420 eV), rev-vdW-DF2 (420 eV) and RPBE (420 eV) relaxed those again wherever they give a value, with no wider search. Each of these has its own lattice constant. In the DFT code each final energy had a search for lower electronic states with collinear spins, which doesn't try every magnetic order. There is no spin–orbit, zero-point or thermal term, and no vibrations were calculated. The free atom is in each method's lowest state, which needn't be the real atom's.", "search": "Each layer has one atom in the face's smallest cell. It was relaxed from each deep hollow of the best stack so far. Each method then relaxed the best again from a shifted start with no symmetry, while the other places may be saddles. The buried layer began as the first, with its atom and the substrate's top one swapped. The face's smallest cell allows nothing with a longer period, such as a slightly denser or looser layer, a dislocation, a ripple, or an alloy or antiferromagnetic order within a layer, any of which could lie lower. The clean face is unreconstructed too, which favours wetting where the real one reconstructs.", "definitions": "A layer's energy is the best stack's with it less the best without it, for each atom, over the unstrained bulk metal. If the first is negative, a whole layer is lower than large islands on this bare surface, so the metal wets it in equilibrium. If it's positive, this pseudomorphic layer alone doesn't wet.", "known_errors": "This method missed our own mark against measurements. In r²SCAN+rVV10 the first layer's sign gave the observed growth in 29 of 35 pairs, and wrongly said 'wets' in 1 and 'does not wet' in 5, while guessing that metals alone are wetted gets 29. Most of the latter misses are cobalt's. Real growth needn't be in equilibrium, and no nitride or carbide was among those pairs. On twelve of their own faces, metals' layers, which should be zero, were within 0.04 eV of it (about 1% of their cohesive energies). The smallest cell can hold a layer that isn't stable. Growing a stack layer by layer can miss a lower one. ", "doubts": ["Some of these results are doubtful; see the notes after them."], "layers'_energies_over_the_bulk_metal_eV": {"layer 1": {"r²SCAN+rVV10": 0.82, "PBEsol": 0.78, "rev-vdW-DF2": 0.8, "RPBE": 0.83}, "layer 2": {"r²SCAN+rVV10": 0.07, "PBEsol": 0.06, "rev-vdW-DF2": 0.02, "RPBE": -0.01}, "layer 3": {"r²SCAN+rVV10": 0.18, "PBEsol": 0.17, "rev-vdW-DF2": 0.15, "RPBE": 0.13}}, "agreement_on_the_sign": {"layer 1": "all 4 methods agree", "layer 2": "too close to tell, as a value is within 0.04 eV of zero", "layer 3": "all 4 methods agree"}, "first_layer's_change_of_the_surface_energy_J_per_m2": {"r²SCAN+rVV10": 2.4, "PBEsol": 2.26, "rev-vdW-DF2": 2.28, "RPBE": 2.26}, "first_layer's_binding_against_free_atoms_eV": {"r²SCAN+rVV10": 4.09, "PBEsol": 5.2, "rev-vdW-DF2": 4.76, "RPBE": 4.01}, "first_layer_buried_under_the_substrate's_top_layer_over_lying_on_it_eV": {"r²SCAN+rVV10": -0.35, "PBEsol": -0.35, "rev-vdW-DF2": -0.39, "RPBE": -0.41}, "free_atom's_unpaired_electrons": {"r²SCAN+rVV10": 5.0, "PBEsol": 5.0, "rev-vdW-DF2": 5.0, "RPBE": 5.0}, "bulk_metal_cohesive_energy_eV": {"r²SCAN+rVV10": 4.91, "PBEsol": 5.97, "rev-vdW-DF2": 5.56, "RPBE": 4.83}, "in_r²SCAN+rVV10": {"surface_cell_ang": [[2.518, 0.0], [1.259, 2.18]], "bulk_metal": "bcc, with a = 2.975 Å", "principal_strains_of_the_layers_percent": {"against its own bcc (110)": [3.6, -15.4], "against fcc (111) at the same volume per atom": [-5.0, -5.0]}, "clean_slab": {"work_function_eV": 4.95}, "with 1 layer": {"neighbours_beneath_from_the_first_layer_up": ["3 Cu at 2.64 Å, and straight above Cu at a depth of 4.28 Å"], "top_layer's_other_places_over_this_one_eV": {"3 Cu at 2.63 Å, and straight above Cu at a depth of 6.33 Å": 0.0}, "bader_charges_from_the_first_layer_up_e": [0.22], "Hirshfeld_moments_from_the_first_layer_up_muB": [0.0], "top_layer's_d_band_centre_within_-10_to_8_eV_of_the_Fermi_level_eV": 0.56, "work_function_eV": 5.78, "atoms_ang": ["Cu 1.259 0.727 2.000", "Cu 2.518 1.454 4.056", "Cu 0.000 0.000 6.108", "Cu 1.260 0.726 8.167", "Cu 2.519 1.453 10.223", "Cu 0.002 -0.001 12.282", "Cu 1.261 0.726 14.341", "Cu 2.520 1.452 16.419", "V 5.038 2.906 18.620"]}, "with 2 layers": {"neighbours_beneath_from_the_first_layer_up": ["2 Cu at 2.63 Å and 1 Cu at 2.65 Å, and straight above Cu at a depth of 4.28 Å", "2 V at 2.54 Å"], "bader_charges_from_the_first_layer_up_e": [0.25, -0.01], "Hirshfeld_moments_from_the_first_layer_up_muB": [0.0, 0.0], "top_layer's_d_band_centre_within_-10_to_8_eV_of_the_Fermi_level_eV": 0.7, "work_function_eV": 5.46, "atoms_ang": ["Cu 1.259 0.727 2.000", "Cu 2.518 1.454 4.056", "Cu -0.003 0.001 6.107", "Cu 1.255 0.727 8.165", "Cu 2.511 1.455 10.221", "Cu -0.010 0.002 12.279", "Cu 1.245 0.730 14.335", "Cu 2.514 1.450 16.413", "V 5.059 2.886 18.612", "V 5.700 3.967 20.822"]}, "with 3 layers": {"neighbours_beneath_from_the_first_layer_up": ["1 Cu at 2.62 Å and 2 Cu at 2.65 Å, and straight above Cu at a depth of 4.28 Å", "1 V at 2.60 Å and 1 V at 2.61 Å", "1 V at 2.56 Å and 1 V at 2.57 Å"], "bader_charges_from_the_first_layer_up_e": [0.21, 0.05, -0.03], "Hirshfeld_moments_from_the_first_layer_up_muB": [0.0, 0.0, 0.0], "top_layer's_d_band_centre_within_-10_to_8_eV_of_the_Fermi_level_eV": 0.74, "work_function_eV": 5.5, "atoms_ang": ["Cu 1.259 0.727 2.000", "Cu 2.518 1.454 4.056", "Cu 0.002 0.001 6.107", "Cu 1.263 0.729 8.166", "Cu 2.525 1.458 10.222", "Cu 0.009 0.005 12.279", "Cu 1.268 0.733 14.338", "Cu 2.530 1.453 16.417", "V 5.070 2.922 18.619", "V 5.717 4.020 20.898", "V 6.984 4.027 23.138"]}, "with the buried layer": {"top_atoms_ang": ["Cu -0.005 0.003 12.284", "Cu 1.252 0.731 14.359", "V 2.510 1.458 16.547", "Cu 5.027 2.912 18.704"]}}, "notes_on_the_results": {"doubts": ["The program questioned the state or energy of the free atom in PBEsol (fractionally_occupied_shell) and the free atom in rev-vdW-DF2 (fractionally_occupied_shell)."]}, "run_times": ["r²SCAN+rVV10 relaxation of a bulk metal in the DFT code, 2 runs (1 atoms): 8 to 10 s each on 8 vCPUs (AMD EPYC).", "r²SCAN+rVV10 relaxation of a clean slab (8 atoms): 64 s on 16 vCPUs (AMD EPYC).", "r²SCAN+rVV10 relaxation of whole layers, with the search for lower states, in the DFT code, 7 runs (9 to 11 atoms): 211 to 551 s each on 8 vCPUs (AMD EPYC).", "r²SCAN+rVV10 relaxation of whole layers from a shifted start, with no symmetry, in the DFT code, 4 runs (9 to 11 atoms): 69 to 158 s each on 8 vCPUs (AMD EPYC).", "PBEsol relaxation of a bulk metal in the DFT code, 2 runs (1 atoms): 7 to 11 s each on 8 vCPUs (AMD EPYC).", "PBEsol relaxation of a clean slab (8 atoms): 4 s on 16 vCPUs (AMD EPYC).", "PBEsol relaxation of whole layers, with the search for lower states, in the DFT code, 4 runs (9 to 11 atoms): 102 to 191 s each on 8 vCPUs (AMD EPYC).", "PBEsol relaxation of whole layers from a shifted start, with no symmetry, in the DFT code, 4 runs (9 to 11 atoms): 41 to 111 s each on 8 vCPUs (AMD EPYC).", "rev-vdW-DF2 relaxation of a bulk metal in the DFT code, 2 runs (1 atoms): 8 to 11 s each on 8 vCPUs (AMD EPYC).", "rev-vdW-DF2 relaxation of a clean slab (8 atoms): 5 s on 16 vCPUs (AMD EPYC).", "rev-vdW-DF2 relaxation of whole layers, with the search for lower states, in the DFT code, 4 runs (9 to 11 atoms): 126 to 229 s each on 8 vCPUs (AMD EPYC).", "rev-vdW-DF2 relaxation of whole layers from a shifted start, with no symmetry, in the DFT code, 4 runs (9 to 11 atoms): 46 to 123 s each on 8 vCPUs (AMD EPYC).", "RPBE relaxation of a bulk metal in the DFT code, 2 runs (1 atoms): 6 to 10 s each on 8 vCPUs (AMD EPYC).", "RPBE relaxation of a clean slab (8 atoms): 4 s on 16 vCPUs (AMD EPYC).", "RPBE relaxation of whole layers, with the search for lower states, in the DFT code, 4 runs (9 to 11 atoms): 166 to 298 s each on 8 vCPUs (AMD EPYC, Intel Xeon).", "RPBE relaxation of whole layers from a shifted start, with no symmetry, in the DFT code, 4 runs (9 to 11 atoms): 64 to 118 s each on 8 vCPUs (AMD EPYC).", "r²SCAN+rVV10 single point of a clean slab, with the search for lower states, in the DFT code (8 atoms): 57 s on 16 vCPUs (AMD EPYC).", "r²SCAN+rVV10 states of a free atom in the DFT code (1 atoms): 68 s on 8 vCPUs (AMD EPYC).", "PBEsol single point of a clean slab, with the search for lower states, in the DFT code (8 atoms): 31 s on 16 vCPUs (AMD EPYC).", "PBEsol states of a free atom in the DFT code (1 atoms): 22 s on 8 vCPUs (AMD EPYC).", "rev-vdW-DF2 single point of a clean slab, with the search for lower states, in the DFT code (8 atoms): 34 s on 16 vCPUs (AMD EPYC).", "rev-vdW-DF2 states of a free atom in the DFT code (1 atoms): 48 s on 8 vCPUs (AMD EPYC).", "RPBE single point of a clean slab, with the search for lower states, in the DFT code (8 atoms): 32 s on 16 vCPUs (AMD EPYC).", "RPBE states of a free atom in the DFT code (1 atoms): 31 s on 8 vCPUs (AMD EPYC)."]}